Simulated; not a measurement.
{"title": "Diffusion of Ag through Ta₂AlC, as an interstitial", "series": ["Ag in conducting carbides, between the sites", "Guests in Ta₂AlC, between the sites"], "method": "Plane-wave PAW DFT in our DFT code, in a neutral periodic cell of the ideal crystal, of fixed size, at 0 K, with no zero-point energy or spin–orbit coupling. The learned potential PET-OMat-S 1.0 proposed starting structures, and gives none of the values. r²SCAN relaxed them with quicker settings: a 2×2×2 k-mesh, a smearing of 0.2 eV, coarser grids, larger cores for a host's late metals, and plane waves that fade out around 390 eV. r²SCAN's energies are single points at those structures, on a 6×6×5 mesh (interpolated from a coarser one) with that cutoff at 450 eV and a search for lower electronic and magnetic states, and are extrapolated from a smearing of 0.1 eV to none. PBEsol, RPBE and optB86b-vdW gave single points on the coarse mesh, with spin only where r²SCAN has moments and with those structures stretched to each one's own lattice, and take r²SCAN's correction for the mesh. HSE06 did likewise at r²SCAN's lattice, for r²SCAN's lowest form and highest saddle alone, though a hybrid on so coarse a mesh is unreliable in a conductor. Tantalum has 13 valence electrons.", "search": "The potential found 18 forms and tried 43 paths between them. r²SCAN then made 22 relaxations, screened the saddles that could matter by single points, and made 6 climbing-image elastic bands, from bent starts. No saddle's vibrations were calculated. The search lets the guest push out a host atom that stays near, but adds no other defect to the ideal crystal. This is diffusion through the perfect lattice, while in a real film grain boundaries are often much faster.", "definitions": "The migration barrier is the highest saddle of the lowest path found on which the guest can travel without end, over the defect's lowest form. The highest saddle over the guest's own element is the solution energy plus the barrier. The guest comes from face-centred cubic Ag. The host's formation energy takes its carbon from diamond. A relaxation volume is by how much the defect would swell the crystal at a fixed shape (which the bulk modulus also assumes), and directions are on the conventional cell's three axes.", "known_errors": "Interstitials' barriers in compounds haven't been checked against measurements. In tests, a final mesh 1.6 times as dense moved 9 barriers by 0.01 eV on average (0.4% of their size, and 0.03 eV at most), and 21 vacancies' formation energies by 0.03 eV on average (1.4% of their size, and 0.13 eV at most). Cells of twice the size moved 14 barriers by 0.09 eV on average (3.0% of their size, and 0.39 eV at most), and 12 vacancies' formation energies by 0.07 eV on average (2.3% of their size, and 0.29 eV at most). VASP in our DFT code's place moved 7 barriers by 0.01 eV on average (0.3% of their size, and 0.02 eV at most), and 4 vacancies' formation energies by 0.01 eV on average (0.3% of their size, and 0.02 eV at most). The search can miss a lower path or form. Of 53 routes that a test searched again, twice as hard and with other potentials, 4 ended with a saddle or a resting form over 0.1 eV lower, and 2 with one that much higher, by up to 23% of the barrier. ", "host": {"name": "Ta₂AlC", "structure": "layered MAX phase", "space_group": "P6_3/mmc (194)", "r²SCAN lattice constants, Å": [3.076, 3.076, 13.93], "r²SCAN bulk modulus, GPa": 205, "supercell": "128 sites, at least 12.3 Å from their images", "formation energy, eV per atom": {"r²SCAN": -0.62, "PBEsol": -0.58, "RPBE": -0.56, "optB86b-vdW": -0.57}}, "values": {"migration barrier, eV": {"r²SCAN": 0.34, "PBEsol": 0.37, "RPBE": 0.28, "optB86b-vdW": 0.32, "HSE06": 0.38}, "solution energy, eV": {"r²SCAN": 2.31, "PBEsol": 2.06, "RPBE": 2.31, "optB86b-vdW": 2.15}, "highest saddle over the guest's own element, eV": {"r²SCAN": 2.66, "PBEsol": 2.43, "RPBE": 2.59, "optB86b-vdW": 2.48}, "directions": "That barrier is for travel within the (0 0 1) plane or any equivalent. No way in all three dimensions was established.", "agreement": "r²SCAN, PBEsol, RPBE and optB86b-vdW put the migration barrier from 0.28 to 0.37 eV, a spread of 26% of r²SCAN's value."}, "rates": {"about": "Each is log₁₀ of a rate in s⁻¹, as ν exp(−E/kT) with that functional's energy. ν is 1.3 THz, the frequency in a sine-shaped well of the limiting hop's r²SCAN height, length and mass. That leaves out the entropy and the number of equivalent hops, which can add two or more decades, and an error of 0.1 eV is 0.75 decades at 400 °C. Where the barrier is under a few kT, this law doesn't hold.", "one interstitial's passages over the highest saddle": {"100 °C": {"r²SCAN": 7.5, "PBEsol": 7.2, "RPBE": 8.3, "optB86b-vdW": 7.7}, "400 °C": {"r²SCAN": 9.5, "PBEsol": 9.4, "RPBE": 10.0, "optB86b-vdW": 9.7}, "800 °C": {"r²SCAN": 10.5, "PBEsol": 10.4, "RPBE": 10.8, "optB86b-vdW": 10.6}}}, "the lowest form, in r²SCAN": {"form": "The guest lies off the sites, 1.76 Å from the nearest.", "guest's nearest atoms' distances, Å": {"Al": [2.3, 2.31, 2.31], "Ta": [2.85, 2.85, 2.85, 2.85, 2.85, 2.86]}, "guest's moment, μB": 0.0, "relaxation volume, Å³": 14.9, "atoms around the guest (x y z from it, Å)": "Al 0.00 -2.30 0.00; Al -1.96 1.23 0.00; Al 1.96 1.23 0.00; Ta -1.55 -0.89 2.22; Ta 1.55 -0.88 -2.22; Ta 1.55 -0.89 2.22; Ta -1.55 -0.88 -2.22; Ta 0.00 1.80 2.22; Ta 0.00 1.80 -2.22; C 0.00 0.02 3.47; C 0.00 0.02 -3.47"}, "the highest saddle, in r²SCAN": {"on a hop in which": "the guest moves 3.11 Å", "guest's nearest atoms' distances, Å": {"Al": [2.32, 2.51, 2.76, 2.82], "Ta": [2.64, 2.64, 2.97, 2.97]}, "guest's moment, μB": 0.0, "relaxation volume, Å³": 14.9, "atoms around the guest (x y z from it, Å)": "Al 2.18 0.78 0.00; Al -2.50 -0.06 0.00; Ta -0.80 -0.94 -2.33; Ta -0.80 -0.94 2.33; Al -0.73 -2.66 0.00; Al -0.78 2.71 0.00; Ta 0.81 1.79 -2.22; Ta 0.81 1.79 2.22; Ta 2.35 -0.91 2.20; Ta 2.35 -0.91 -2.20"}, "path": {"about": "Energies here are r²SCAN's with the quicker settings, over form A, which is the lowest with the final ones. These hops can be repeated without end, and each round advances the guest by 3.08 Å along [0 1 0] on average.", "forms": {"A": {"energy, eV": 0.0, "form": "The guest lies off the sites, 1.76 Å from the nearest."}}, "hops": [{"from": "A", "to": "A", "in which": "the guest moves 3.11 Å", "top, eV": 0.39}]}, "run_times": ["r²SCAN relaxation of the perfect supercell, in our DFT code (128 atoms): 80 s on 16 vCPUs (AMD EPYC).", "r²SCAN single points at the full cutoff, on the fine mesh with a search for lower electronic states, and on the coarse mesh, in our DFT code, 3 runs (128 to 129 atoms): 339 to 448 s each on 32 vCPUs (AMD EPYC).", "single points in PBEsol, RPBE, optB86b-vdW, in our DFT code, 2 runs (128 to 129 atoms): 121 to 537 s each on 8 vCPUs (AMD EPYC, AMD EPYC 9755).", "relaxations of a reference crystal or molecule in each functional, in our DFT code, 10 runs (1 to 8 atoms): 5 to 43 s each on 8 vCPUs (AMD EPYC, Intel Xeon).", "a search for forms and paths with the learned potential PET-OMat-S 1.0, which only proposes structures (129 atoms): 1,610 s on 8 vCPUs (AMD EPYC).", "a stretch of the search for the lowest path, which is many r²SCAN relaxations and elastic bands, in our DFT code, 3 runs (129 atoms): 2 to 6,534 s each on 16 vCPUs (AMD EPYC).", "single points in HSE06, in our DFT code (129 atoms): 51 s on one H100."]}